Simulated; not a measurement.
{"material": "R3m GeTe(11-20) on Fm-3m LiCl(100)", "family": "junctions of semiconductors and insulators", "design": {"substrate": "LiCl", "film": "GeTe", "fit": 1}, "method": "One abrupt interface between two stoichiometric slabs in vacuum, at 0 K, with the film strained to the substrate. Indices are on the axes of each space group's standard setting. Each crystal was relaxed beforehand in r²SCAN+rVV10 in VASP. The learned potential PET-MAD ranked its faces and endings, and with D3 chose the arrangement, and but for magnetic metals and some other magnets set the film's thinning and inner displacements and each slab's far face, which DFT holds as they are. r²SCAN+rVV10 in our DFT code (PAW, 480 eV, dipole correction) relaxed up to 6 Å on each side of the interface, and the same atoms of each slab alone, for up to three pairs of endings. The values are those of the pair with the highest work of separation less the cost of its two cuts, which is the potential's less what the bare slabs gain in DFT. Band edges are those of the unstrained bulk crystals in HSE06, plus any spin–orbit shift, lined up by the atoms' potentials in each slab's middle, and followed to the interface along any field there. The spin–orbit shifts of GeTe are HSE06's own, on that build. They're how far the whole zone's edges move, against the mean potential, when the coupling is turned on.", "check_against_measurements": {"summary": "The valence offsets were compared with published measurements on 103 pairs, whatever face was measured, and the conduction offsets on 40, many of them derived from measured gaps. They were 0.91 and 0.93 eV off (root mean square). Half of the valence offsets were within 0.38 eV, but 19 missed by over 1 eV, and the worst by 3.9 eV. Sorted afterwards, those with a face that is said to be made neutral by a partly filled plane, or with a warning of a field, did no better than predicting no change, and those with a gap of over 6 eV were about 1.2 eV off. The work and the dipole are unchecked. About a fifth of the library was added after this comparison: most of its magnets, ordered alloys and semimetals, every crystal of over 24 atoms, and those with Pr, Nd or a noble gas.", "properties": {"valence offset": {"bar": "missed, with a mean error in a change of 0.92 eV, against a bar of 0.35 and 1.76 for predicting no change", "least_change_taken_as_resolved": "0.95 eV"}, "conduction offset": {"bar": "missed, with a mean error in a change of 0.70 eV, against a bar of 0.35 and 1.42 for predicting no change", "least_change_taken_as_resolved": "0.95 eV"}}}, "known_limit": "Our DFT code often warns that a k-mesh, which is shifted off Γ, lacks the crystal's symmetry. For 107 bulk crystals with that warning, the HSE06 gaps were within 0.1 eV of VASP's. Its effect on the slabs is untested.", "warnings": ["Nothing tests how far the two crystals would react in time, or whether this interface could be grown. Other faces, endings or oxygen contents can give very different values."], "caution": "Some of these results are doubtful; see the notes after them.", "substrate": {"formula": "LiCl", "space_group": "Fm-3m", "lattice_lengths_A": [5.083, 5.083, 5.083], "face": "(100)", "cells_in_the_ending": 1, "outer_planes_before_relaxing": "LiCl, LiCl at 2.5 Å", "on_the_relaxed_bare_face": "each element's outermost atom lies at a depth of 0.0 Å for Cl and 0.2 Å for Li", "hse06_gap_eV": 7.89, "r2scan_rvv10_gap_without_spin_orbit_coupling_eV": 7.33, "spin_orbit_coupling_included": false, "bare_ionisation_energy_eV": 7.86, "bare_electron_affinity_eV": -0.03}, "film": {"formula": "GeTe", "space_group": "R3m", "lattice_lengths_A": [4.177, 4.177, 10.751], "face": "(11-20)", "cells_in_the_ending": 1, "outer_planes_before_relaxing": "GeTe, GeTe at 2.1 Å", "on_the_relaxed_bare_face": "each element's outermost atom lies at a depth of 0.0 Å for Te and 0.2 Å for Ge", "note": "The lattice lengths are the unstrained crystal's, and the bare levels the strained film's.", "hse06_gap_eV": 0.6, "r2scan_rvv10_gap_without_spin_orbit_coupling_eV": 0.55, "spin_orbit_coupling_included": true, "bare_ionisation_energy_eV": 4.66, "bare_electron_affinity_eV": 4.06}, "fit": "3 cells of GeTe(11-20) on 6 of LiCl(100), with [1-100] along [011], in 77.5 Å² and 162 atoms; the film is strained by +0.3% and −0.6% in the plane and +0.0% along its normal", "values": {"valence_offset_eV": 3.42, "conduction_offset_eV": -3.87, "work_of_separation_J_per_m2": 0.23, "shortest_distance_across_A": 3.32, "interface_dipole_eV": 0.22, "alignment": "straddling (type I), with the lower conduction edge in GeTe and the higher valence edge in GeTe"}, "standard_errors": {}, "definitions": {"valence_offset_eV": "The film's valence edge less the substrate's.", "conduction_offset_eV": "The film's conduction edge less the substrate's.", "work_of_separation_J_per_m2": "The energy to part the interface into two relaxed slabs, with the film still strained.", "shortest_distance_across_A": "The shortest distance between an atom of the substrate and one of the film.", "interface_dipole_eV": "How far joining raises the film's levels against the substrate's, from where a common vacuum level puts them."}, "search": ["the learned potential PET-MAD, with D3's dispersion, relaxed 32 placings, and has a work of separation of 0.29 J/m² for this one", "LiCl ends, before relaxing and in one cell of its face, in LiCl, LiCl at 2.5 Å", "GeTe ends, before relaxing and in one cell of its face, in GeTe, GeTe at 2.1 Å"], "other_endings": [], "bonding": "shortest distance across 3.32 Å (Te–Li, the film's atom first); contacts within 1.17 times their covalent radii and 0.7 Å of both atoms' shortest: none", "structure": {"cell_A": [[7.188, 0.0, 0.0], [0.0, 10.782, 0.0], [0.0, 0.0, 56.0]], "symbols": "Li Cl Li Cl Li Cl Li Cl Li Cl Li Cl Li Cl Li Cl Li Cl Li Cl Li Cl Li Cl Li Cl Li Cl Li Cl Li Cl Li Cl Li Cl Li Cl Li Cl Li Cl Li Cl Li Cl Li Cl Li Cl Li Cl Li Cl Li Cl Li Cl Li Cl Li Cl Li Cl Li Cl Li Cl Li Cl Li Cl Li Cl Li Cl Li Cl Li Cl Li Cl Li Cl Li Cl Li Cl Li Cl Li Cl Li Cl Li Cl Ge Te Ge Te Ge Te Ge Te Ge Te Ge Te Ge Te Ge Te Ge Te Ge Te Ge Te Ge Te Ge Te Ge Te Ge Te Ge Te Ge Te Ge Te Ge Te Ge Te Ge Te Ge Te Ge Te Ge Te Ge Te Ge Te Ge Te Ge Te Ge Te Ge Te Ge Te Ge Te Ge Te", "substrate_atoms": 96, "positions_from_the_learned_potential_A": [[1.8, 1.8, 7.15], [0.0, 10.78, 6.98], [0.01, 0.01, 9.52], [1.8, 1.79, 9.58], [1.8, 1.8, 12.1], [0.0, 0.0, 12.1], [0.0, 0.0, 14.64], [1.8, 1.8, 14.64], [1.8, 1.8, 17.19], [0.0, 0.0, 17.19], [0.0, 0.0, 19.73], [1.8, 1.8, 19.73], [1.8, 1.8, 22.27], [0.0, 0.0, 22.26], [7.17, 10.78, 24.66], [1.78, 1.78, 24.86], [1.8, 5.39, 7.15], [0.0, 3.59, 6.98], [0.01, 3.6, 9.52], [1.8, 5.39, 9.58], [1.8, 5.39, 12.1], [-0.0, 3.59, 12.1], [-0.0, 3.59, 14.64], [1.8, 5.39, 14.64], [1.8, 5.39, 17.19], [-0.0, 3.59, 17.19], [-0.0, 3.59, 19.73], [1.8, 5.39, 19.73], [1.8, 5.4, 22.28], [0.0, 3.6, 22.25], [0.0, 3.6, 24.63], [1.79, 5.4, 24.82], [1.8, 8.99, 7.15], [0.0, 7.19, 6.98], [0.01, 7.19, 9.52], [1.8, 8.98, 9.58], [1.8, 8.98, 12.1], [-0.0, 7.19, 12.1], [-0.0, 7.19, 14.64], [1.8, 8.98, 14.64], [1.8, 8.98, 17.19], [-0.0, 7.19, 17.19], [-0.0, 7.19, 19.73], [1.8, 8.98, 19.73], [1.8, 9.0, 22.28], [0.0, 7.19, 22.28], [0.04, 7.2, 24.73], [1.83, 9.01, 24.85], [5.39, 1.8, 7.15], [3.6, 10.78, 6.98], [3.6, 0.01, 9.52], [5.39, 1.79, 9.58], [5.39, 1.8, 12.1], [3.59, -0.0, 12.1], [3.59, -0.0, 14.64], [5.39, 1.8, 14.64], [5.39, 1.8, 17.19], [3.59, -0.0, 17.19], [3.59, -0.0, 19.73], [5.39, 1.8, 19.73], [5.38, 1.81, 22.27], [3.6, 0.0, 22.25], [3.63, 0.01, 24.65], [5.4, 1.83, 24.82], [5.39, 5.39, 7.15], [3.6, 3.59, 6.98], [3.6, 3.6, 9.52], [5.39, 5.39, 9.58], [5.39, 5.39, 12.1], [3.59, 3.59, 12.1], [3.59, 3.59, 14.64], [5.39, 5.39, 14.64], [5.39, 5.39, 17.19], [3.59, 3.59, 17.19], [3.59, 3.59, 19.73], [5.39, 5.39, 19.73], [5.39, 5.4, 22.28], [3.59, 3.6, 22.28], [3.57, 3.6, 24.74], [5.39, 5.4, 24.91], [5.39, 8.99, 7.15], [3.6, 7.19, 6.98], [3.6, 7.19, 9.52], [5.39, 8.98, 9.58], [5.39, 8.98, 12.1], [3.59, 7.19, 12.1], [3.59, 7.19, 14.64], [5.39, 8.98, 14.64], [5.39, 8.98, 17.19], [3.59, 7.19, 17.19], [3.59, 7.19, 19.73], [5.39, 8.98, 19.73], [5.4, 8.98, 22.28], [3.6, 7.19, 22.25], [3.59, 7.19, 24.64], [5.39, 8.97, 24.84], [5.32, 5.72, 48.75], [2.71, 3.7, 49.02], [3.97, 2.11, 47.14], [6.32, 3.72, 46.94], [5.22, 5.9, 44.68], [2.73, 3.75, 44.76], [3.94, 2.31, 42.69], [6.3, 3.77, 42.69], [5.13, 5.9, 40.6], [2.71, 3.77, 40.6], [3.94, 2.31, 38.51], [6.3, 3.77, 38.52], [5.13, 5.9, 36.42], [2.71, 3.77, 36.43], [3.94, 2.31, 34.33], [6.3, 3.77, 34.34], [5.22, 5.92, 32.33], [2.73, 3.78, 32.28], [4.0, 2.13, 29.92], [6.35, 3.71, 30.05], [5.34, 5.74, 28.22], [2.76, 3.72, 28.04], [2.92, 9.31, 48.75], [0.31, 7.3, 49.02], [1.58, 5.71, 47.14], [3.93, 7.31, 46.94], [2.82, 9.5, 44.68], [0.33, 7.34, 44.76], [1.54, 5.9, 42.69], [3.9, 7.36, 42.69], [2.74, 9.5, 40.6], [0.31, 7.36, 40.6], [1.54, 5.9, 38.51], [3.9, 7.36, 38.52], [2.74, 9.5, 36.42], [0.31, 7.36, 36.43], [1.54, 5.9, 34.33], [3.9, 7.36, 34.34], [2.83, 9.51, 32.33], [0.34, 7.36, 32.27], [1.6, 5.72, 29.88], [3.94, 7.32, 30.07], [2.95, 9.33, 28.24], [0.32, 7.33, 28.02], [0.53, 2.13, 48.75], [5.11, 0.11, 49.02], [6.37, 9.3, 47.14], [1.53, 0.12, 46.94], [0.43, 2.31, 44.68], [5.12, 0.15, 44.76], [6.33, 9.5, 42.69], [1.51, 0.17, 42.69], [0.34, 2.31, 40.6], [5.1, 0.17, 40.6], [6.33, 9.5, 38.51], [1.51, 0.17, 38.52], [0.34, 2.31, 36.42], [5.1, 0.17, 36.43], [6.33, 9.5, 34.33], [1.51, 0.17, 34.34], [0.43, 2.33, 32.32], [5.13, 0.17, 32.28], [6.37, 9.31, 29.92], [1.53, 0.14, 30.04], [0.57, 2.15, 28.2], [5.12, 0.15, 28.08]], "relaxed_positions_A": [[1.8, 1.8, 7.15], [0.0, 10.78, 6.98], [0.01, 0.01, 9.52], [1.8, 1.79, 9.58], [1.8, 1.8, 12.1], [0.0, 0.0, 12.1], [0.0, 0.0, 14.64], [1.8, 1.8, 14.64], [1.8, 1.8, 17.19], [0.0, 0.0, 17.19], [0.0, 0.0, 19.73], [1.8, 1.8, 19.73], [1.8, 1.79, 22.29], [-0.0, -0.0, 22.25], [7.16, 10.78, 24.69], [1.78, 1.77, 24.85], [1.8, 5.39, 7.15], [0.0, 3.59, 6.98], [0.01, 3.6, 9.52], [1.8, 5.39, 9.58], [1.8, 5.39, 12.1], [0.0, 3.59, 12.1], [0.0, 3.59, 14.64], [1.8, 5.39, 14.64], [1.8, 5.39, 17.19], [0.0, 3.59, 17.19], [0.0, 3.59, 19.73], [1.8, 5.39, 19.73], [1.8, 5.39, 22.29], [0.0, 3.6, 22.24], [0.0, 3.6, 24.65], [1.8, 5.4, 24.81], [1.8, 8.99, 7.15], [0.0, 7.19, 6.98], [0.01, 7.19, 9.52], [1.8, 8.98, 9.58], [1.8, 8.98, 12.1], [0.0, 7.19, 12.1], [0.0, 7.19, 14.64], [1.8, 8.98, 14.64], [1.8, 8.98, 17.19], [0.0, 7.19, 17.19], [0.0, 7.19, 19.73], [1.8, 8.98, 19.73], [1.79, 8.99, 22.29], [0.0, 7.19, 22.27], [0.03, 7.19, 24.76], [1.82, 9.01, 24.85], [5.39, 1.8, 7.15], [3.6, 10.78, 6.98], [3.6, 0.01, 9.52], [5.39, 1.79, 9.58], [5.39, 1.8, 12.1], [3.59, 0.0, 12.1], [3.59, 0.0, 14.64], [5.39, 1.8, 14.64], [5.39, 1.8, 17.19], [3.59, 0.0, 17.19], [3.59, 0.0, 19.73], [5.39, 1.8, 19.73], [5.38, 1.81, 22.29], [3.6, 0.0, 22.25], [3.63, 0.01, 24.68], [5.4, 1.83, 24.81], [5.39, 5.39, 7.15], [3.6, 3.59, 6.98], [3.6, 3.6, 9.52], [5.39, 5.39, 9.58], [5.39, 5.39, 12.1], [3.59, 3.59, 12.1], [3.59, 3.59, 14.64], [5.39, 5.39, 14.64], [5.39, 5.39, 17.19], [3.59, 3.59, 17.19], [3.59, 3.59, 19.73], [5.39, 5.39, 19.73], [5.39, 5.39, 22.29], [3.59, 3.6, 22.27], [3.58, 3.59, 24.76], [5.39, 5.39, 24.88], [5.39, 8.99, 7.15], [3.6, 7.19, 6.98], [3.6, 7.19, 9.52], [5.39, 8.98, 9.58], [5.39, 8.98, 12.1], [3.59, 7.19, 12.1], [3.59, 7.19, 14.64], [5.39, 8.98, 14.64], [5.39, 8.98, 17.19], [3.59, 7.19, 17.19], [3.59, 7.19, 19.73], [5.39, 8.98, 19.73], [5.4, 8.98, 22.29], [3.6, 7.19, 22.25], [3.58, 7.19, 24.65], [5.39, 8.96, 24.83], [5.31, 5.75, 48.73], [2.71, 3.73, 49.01], [3.97, 2.14, 47.12], [6.32, 3.75, 46.93], [5.21, 5.93, 44.66], [2.72, 3.78, 44.74], [3.93, 2.34, 42.67], [6.3, 3.79, 42.68], [5.13, 5.93, 40.58], [2.7, 3.79, 40.59], [3.93, 2.34, 38.49], [6.3, 3.79, 38.5], [5.13, 5.93, 36.4], [2.7, 3.79, 36.41], [3.93, 2.34, 34.32], [6.3, 3.79, 34.32], [5.22, 5.93, 32.35], [2.73, 3.78, 32.26], [4.0, 2.13, 29.96], [6.36, 3.71, 30.08], [5.35, 5.75, 28.29], [2.76, 3.71, 28.09], [2.92, 9.34, 48.73], [0.31, 7.32, 49.01], [1.57, 5.74, 47.12], [3.92, 7.34, 46.93], [2.82, 9.53, 44.66], [0.33, 7.37, 44.74], [1.53, 5.93, 42.67], [3.9, 7.39, 42.68], [2.73, 9.53, 40.58], [0.31, 7.39, 40.59], [1.53, 5.93, 38.49], [3.9, 7.39, 38.5], [2.73, 9.53, 36.4], [0.31, 7.39, 36.41], [1.53, 5.93, 34.32], [3.9, 7.39, 34.32], [2.83, 9.52, 32.34], [0.33, 7.36, 32.25], [1.59, 5.73, 29.94], [3.94, 7.32, 30.11], [2.96, 9.33, 28.29], [0.31, 7.31, 28.07], [0.52, 2.15, 48.73], [5.1, 0.14, 49.01], [6.36, 9.33, 47.12], [1.52, 0.15, 46.93], [0.42, 2.34, 44.66], [5.12, 0.18, 44.74], [6.33, 9.53, 42.67], [1.5, 0.2, 42.68], [0.34, 2.34, 40.58], [5.1, 0.2, 40.59], [6.33, 9.53, 38.49], [1.5, 0.2, 38.5], [0.34, 2.34, 36.4], [5.1, 0.2, 36.41], [6.33, 9.53, 34.32], [1.5, 0.2, 34.32], [0.44, 2.34, 32.35], [5.12, 0.17, 32.26], [6.37, 9.32, 29.97], [1.54, 0.14, 30.08], [0.59, 2.16, 28.24], [5.11, 0.13, 28.11]], "largest_force_eV_per_A": 0.025}, "notes_on_the_results": {"warnings": ["The comparison with measurements had no search of the whole zone, and took every spin–orbit shift from r²SCAN, so it doesn't test how the edges of GeTe are found here."]}, "run_times": ["structure search with the learned potential PET-MAD and D3 (162 atoms): 306 s on 16 vCPUs (AMD EPYC).", "r²SCAN+rVV10 potentials and edges of a bulk crystal in our DFT code, 2 runs (2 atoms): 7 to 11 s each on 16 vCPUs (AMD EPYC).", "HSE06 band edges of a bulk crystal in our DFT code, 2 runs (2 atoms): 4 to 11 s each on 16 vCPUs (AMD EPYC).", "r²SCAN+rVV10 relaxation of a slab in our DFT code, 3 runs (66 to 162 atoms): 28 to 772 s each on 16 vCPUs (AMD EPYC, Intel Xeon).", "r²SCAN+rVV10 single point of a slab in our DFT code, 3 runs (66 to 162 atoms): 42 to 243 s each on 16 vCPUs (Intel Xeon).", "HSE06 band edges of LiCl, at listed points and over the zone, in our DFT code (2 atoms): 8 s on 16 vCPUs (Intel Xeon).", "HSE06 band edges of GeTe, at listed points and over the zone, in our DFT code (2 atoms): 11 s on 16 vCPUs (AMD EPYC).", "HSE06 band edges of GeTe over the zone, without and with spin–orbit coupling, each started from r²SCAN, in our DFT code (2 atoms): 110 s on 16 vCPUs (Intel Xeon)."]}